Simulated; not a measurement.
{"formula": "Sc3Pt4In", "space_group": "R-3m", "property": "Bader charges", "method": {"name": "r²SCAN, with Bader's analysis of the density", "program": "our DFT code", "known_error": "In our tests on over 100 crystals, our DFT code's and VASP's mean charges of an element differed by 0.01 e in the median, and by about 0.3 e at most, in perchlorates, where our DFT code's match a calculation with all the electrons."}, "notes": ["A Bader charge is not an oxidation state: in a salt it's usually smaller, and in an alloy it also counts how the atoms share the space.", "Our own script averages the atoms' charges, and gives any maximum of the density on a bond between two like atoms of a non-metal or metalloid to those atoms.", "Electrons between the atoms, as in an electride, count as an atom's unless the density has a maximum there.", "The values leave out spin–orbit coupling."], "caution": "The crystal's structure or ground state is in some doubt; see the notes after the results.", "structure": {"cell": {"a": 4.626, "c": 22.899}, "sites": [["Sc", "3a", 0, 0, 0], ["Sc", "6c", 0, 0, 0.2468], ["Pt", "6c", 0, 0, 0.1183], ["Pt", "6c", 0, 0, 0.37], ["In", "3b", 0, 0, 0.5]], "relaxed_in": "r²SCAN", "starting_structure": "a guess, made by putting other elements into another crystal's structure, and relaxing or resizing it with learned potentials"}, "values": {"mean_charges_e": {"Sc": 1.69, "Pt": -1.42, "In": 0.6}, "mean_basin_volumes_Å3": {"Sc": 9.9, "Pt": 23.8, "In": 16.7}}, "ground_state": {"method": "r²SCAN", "program": "our DFT code", "energy_above_hull_meV_per_atom": 0, "magnetic_order": "none"}, "notes_on_the_results": {"notes": ["The remaining notes are on the crystal's structure and ground state.", "Learned potentials relaxed some other structures of this formula and put them higher, and DFT didn't calculate them, so one may still be lower."]}, "run_times": {"this_property": ["Our DFT code, r²SCAN single point with Bader charges (8 atoms, 784 k-points): 20 s on 4 vCPUs (AMD EPYC)."]}}